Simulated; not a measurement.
{"formula": "BaSrZnAs2", "space_group": "Cmc2_1", "property": "Bader charges", "method": {"name": "r²SCAN+rVV10, with Bader's analysis of the density", "program": "our DFT code", "known_error": "In our tests on over 100 crystals, our DFT code's and VASP's mean charges of an element differed by 0.01 e in the median, and by about 0.3 e at most, in perchlorates, where our DFT code's match a calculation with all the electrons."}, "notes": ["Sites are numbered by element in the order of the structure's list, and are given only where an element's atoms differ by 0.05 e or more.", "A Bader charge is not an oxidation state: in a salt it's usually smaller, and in an alloy it also counts how the atoms share the space.", "Our own script averages the atoms' charges, and gives any maximum of the density on a bond between two like atoms of a non-metal or metalloid to those atoms."], "caution": "The crystal's structure or ground state is in some doubt; see the notes after the results.", "values": {"mean_charges_e": {"Ba": 1.32, "Sr": 1.38, "Zn": 0.34, "As": -1.52}, "charges_of_unlike_sites_e": {"As1": -1.47, "As2": -1.57}, "mean_basin_volumes_Å3": {"Ba": 30.1, "Sr": 19.0, "Zn": 17.7, "As": 37.6}}, "structure": {"cell": {"a": 4.407, "b": 17.105, "c": 7.53}, "sites": [["Ba", "4a", 0, 0.2059, 0], ["Sr", "4a", 0, 0.0292, 0.3151], ["Zn", "4a", 0, 0.4111, 0.1651], ["As", "4a", 0, 0.1594, 0.5867], ["As", "4a", 0, 0.4416, 0.5227]], "relaxed_in": "r²SCAN+rVV10", "starting_structure": "a guess, made by putting other elements into another crystal's structure, and relaxing or resizing it with learned potentials"}, "ground_state": {"method": "r²SCAN+rVV10", "program": "our DFT code", "energy_above_hull_meV_per_atom": 0, "magnetic_order": "none"}, "notes_on_the_results": {"notes": ["The remaining notes are on the crystal's structure and ground state.", "At its size, the gap in r²SCAN+rVV10 is typically 20 to 40% too narrow, by our tests, and can be under half the real one."]}, "run_times": {"this_property": ["Our DFT code, r²SCAN+rVV10 single point with Bader charges (10 atoms, 160 k-points): 33 s on 4 vCPUs (AMD EPYC)."]}}